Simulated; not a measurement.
{"formula": "Sr2PtCmO6", "space_group": "P2_1/c", "property": "orbital make-up of the electronic states", "method": {"name": "r²SCAN, with Löwdin's projections of the states", "program": "our DFT code", "known_error": "In our tests on 61 crystals, our DFT code and VASP agreed within 0.05 eV on a centre and 1 point on a share nine times in ten, but another choice of orbitals often changes a share by 10 to 60% of itself, and typically moves a centre by 0.1 eV, or by 0.3 for an early metal's d and 0.7 for a metal's p."}, "notes": ["Our DFT code projects the states on free atoms' orbitals, made orthogonal by Löwdin's method, and our own script averages over energy, so counts and shares are approximate.", "A shell's centre is the mean energy of the middle 80% of its filled states, over all its element's atoms, and its marks are the means around their 10% and 90% points. Its count includes its share of the bonds, so a formally empty shell has one too.", "What a shell has below the lowest energy that is counted, as in the 2s bands of N, O and F, is left out, so its count can be short.", "Energies are from the Fermi level, and states are counted down to −12 eV. A shell may have gaps between its marks, so its centre is a mean and needn't be a level. Weight in a distant band can pull a mark far out, and the centre too.", "In reality the 5f states of Cm are much changed by spin–orbit coupling and by correlation, which are left out, so their figures are only a rough guide.", "Densities of states are of both spins, and are converged to about 5%, except beside narrow peaks and in dips. Those at the Fermi level are averaged over about 0.1 eV, so beside a steep edge they take in its tail.", "The rest of the states lies in shells that aren't named, such as most elements' outer s, or in no orbital, as between the atoms. Most metals' empty p shells aren't projected on, so their neighbours' counts and shares take in part of that weight.", "The empty d shell of Sr is projected on for the shares, and not for the counts.", "The d shells of Sr and Cm are wide enough to take in part of the neighbours' states, so their weight in the filled states and at the Fermi level can be too high.", "These states are calculated without spin–orbit coupling, which would split Pt 5d.", "The remaining notes are on the crystal's structure and ground state.", "Nearly all the compounds of Cm from which the hull is built are copies of like elements' compounds, so a missing competing phase is likelier than usual.", "Without a U, r²SCAN can turn an insulating oxide or halide with moments into a metal.", "r²SCAN can choose the wrong magnetic order in a metal."], "structure": {"cell": {"a": 5.832, "b": 5.876, "c": 10.044, "beta": 124.94}, "sites": [["Sr", "4e", 0.2384, 0.0395, 0.7485], ["Pt", "2a", 0, 0, 0], ["Cm", "2d", 0.5, 0, 0.5], ["O", "4e", 0.152, 0.2261, 0.457], ["O", "4e", 0.23, 0.6993, 0.4567], ["O", "4e", 0.3162, 0.0206, 0.2348]], "relaxed_in": "r²SCAN", "starting_structure": "a guess, made by putting other elements into another crystal's structure, with its cell estimated from like compounds, by learned potentials and a fit to DFT's volumes"}, "values": {"filled_shells": {"Pt 5d": {"electrons_per_atom": 7.4, "centre_eV": -4.19, "lower_mark_eV": -6.2, "upper_mark_eV": -0.5}, "Cm 6d": {"electrons_per_atom": 1.4, "centre_eV": -3.45, "lower_mark_eV": -6.0, "upper_mark_eV": -1.5}, "Cm 5f": {"electrons_per_atom": 7.0, "centre_eV": -1.62, "lower_mark_eV": -3.1, "upper_mark_eV": -0.5}, "O 2p": {"electrons_per_atom": 5.0, "centre_eV": -2.97, "lower_mark_eV": -5.7, "upper_mark_eV": -1.0}}, "states_at_the_fermi_level_per_eV_per_atom": 0.69, "mean_states_per_eV_per_atom_in_ranges_from_the_fermi_level": {"−1.5 to 0 eV": 0.7, "−0.3 to 0 eV": 0.59, "0 to 0.3 eV": 0.33, "0 to 1.5 eV": 0.067}, "shares_at_the_fermi_level_percent": {"O 2p": 47, "Cm 5f": 26, "Pt 5d": 22, "Sr 4d": 2, "the rest": 3}, "states_at_the_fermi_level_per_eV_per_atom_of_its_element": {"Sr 4d": 0.063, "Pt 5d": 1.55, "Cm 6d": 0.03, "Cm 5f": 1.79, "O 2p": 0.54}}, "ground_state": {"method": "r²SCAN", "program": "our DFT code", "energy_above_hull_meV_per_atom": 0, "magnetic_order": "ferromagnetic"}, "notes_on_the_results": {"notes": ["Within 1.5 eV of the Fermi level the density of states, per eV and atom and averaged over about 0.1 eV, is highest (0.87) at −0.60 eV. Within 1.5 eV of the Fermi level it is lowest (0.000) at +1.35 eV."]}, "run_times": {"this_property": ["Our DFT code, r²SCAN single point with density of states, 2 runs (20 atoms, 180 k-points, 968-point k-mesh for the density of states, spin-polarised): 2.2 to 5.5 min each on 16 vCPUs.", "Of these, the runs added for the analysis of the shells (methods run: r²SCAN) used 89 vCPU-minutes.", "Of these, the runs added for the analysis of the Fermi level (methods run: r²SCAN) used 36 vCPU-minutes.", "A calculation may also rest on runs that weren't added for it."]}}